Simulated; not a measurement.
{"reaction": "TiH3Cl + H2 → TiH4 + HCl", "what": "Hydrogenolysis in the gas: one H of H2 takes the place of Cl on Ti, and that leaves with the other.", "about": "One reaction of two uncharged molecules in the gas. The first is a precursor for atomic layer or chemical vapour deposition, a fragment of one or the product of its earlier exchanges, and the other a co-reactant, etchant, by-product or radical that it may meet. Such reactions run where doses overlap, and are only analogues of those on a surface. The reaction was listed by rule, so the same pair may react faster in another way, and its molecules may never have been made. Each is taken as a monomer, though some, such as BH3 and many of Al's, dimerise. Formulas show which atoms are joined, and no multiple bonds.", "method": {"program": "PySCF 2.15.1, in Gaussian basis sets with density fitting. Elements beyond Kr have scalar-relativistic core potentials, and lighter ones no relativity.", "search": "The learned potential OrbMol-v2 searched each molecule's shapes, conformers and spins. It sought the path from random guesses with the bonds half made, and by drawing the free molecules together, and followed each saddle down on both sides. Isomers of one complex are taken to interconvert freely.", "structures": "The lowest few forms of each molecule and the lowest path's saddles were relaxed in ωB97X-D3(BJ), in def2-TZVP with def2-SVP on C and H. So were that path's intermediates, and the reactants' complex and the deepest one where the potential binds them by over 34 kJ/mol, in one whole spin. That functional also gave the harmonic vibrations (by finite differences), the dipoles, the Mayer bond orders and the Hirshfeld charges, whose free atoms are spherical, spin-restricted Hartree–Fock ones.", "energies": "Single points on those structures in def2-TZVPD, with no counterpoise correction. ωB97M-V is the main method, and each molecule has the spin that is lowest in it. Open shells are unrestricted, and so is a singlet saddle, pair's complex or molecule with a partly filled d shell, where ωB97X-D3(BJ) finds that lower. Those states were tested for stability only in that functional, from which the others start. The d⁰ molecules of Cr, Ru and Os were tested too, unless a doubt says otherwise, but are taken as open shells only where all four functionals prefer that by 8 kJ/mol or more, since exact exchange favours it. Other singlet molecules are restricted and untested. r²SCAN has no exact exchange, and usually puts barriers too low. Spin–orbit coupling is left out, but for the levels of free O, OH and halogen atoms, which are from separate first-order PBE0 runs in our DFT code.", "CCSD(T)": "On restricted Hartree–Fock orbitals with a frozen core, in def2-TZVPP, plus MP2's change on going to def2-QZVPP. It isn't extrapolated to a complete basis. Transition metals' outer s and p shells, and the d shells of Ga to Br and In to I, are correlated in these valence bases with no counterpoise correction, which overbinds their saddles and complexes (by up to 26 kJ/mol, or 39%, in a few tests in MP2).", "thermal_terms": "Ideal gases at 1 bar, of rigid rotors with unscaled harmonic vibrations, each in one conformer. The entropy of modes under about 100 cm⁻¹ is damped by Grimme's formula. All the methods share these terms.", "rates": "Transition-state theory from the free reactants over each saddle, with Eckart's tunnelling. That is in series with their meeting, as hard spheres 5 Å across, and with the products' parting, by detailed balance with such a meeting (or for a single product, with its falling apart at kT/h). They're forward rates, in the limit of high pressure, with any complex in a steady state. An error of 10 kJ/mol changes one eightfold at 300 °C. The shared entropies' error can be tenfold too, and isn't in the spread."}, "known_errors": ["Against measurements on small molecules, ωB97M-V missed three of our five marks. Its reaction enthalpies are off by 7 kJ/mol on average (8%) in 27 cases with no transition metal, which passed, and by 20 (24%) in 14 with one, which missed. Its 16 rates of abstraction are off threefold on average, which passed. Its 12 other rates are off twentyfold, and their changes between like cases by 106%, which missed. The worst are its only two of transition metals: Ti(NMe2)4 with NH3 is ten million times too slow, for no known reason, and Fe(CO)4 with H2, which changes spin, 20,000 times too fast. Its 20 activation energies are off by 7 kJ/mol (42%), which missed. In that order CCSD(T), which lacks that Ti case, is off by 6%, 16%, elevenfold, eightfold and 21%. Four more cases have no calculated rate. Nearly all the rates are of silanes and germanes, and none is of Mo, W, Ru, Rh or Ir, nor of an exchange between centres, a silylation, an addition to an oxo or a transfer of O.", "In 47 random cases with a rate, most of them small, a separate search from other random starts gave one over ten times higher in 1 (2%), by 300,000 times, and over ten times lower in 2.", "DFT refines only the potential's lowest saddle for a stage, unless that fails. "], "molecules": {"TiH3Cl": {"spin": "singlet", "reacting_bonds": ["Ti–Cl 2.17 Å, order 1.12"], "dipole_D": 0.77, "symmetry_number": 3}, "H2": {"spin": "singlet", "reacting_bonds": ["H–H 0.76 Å, order 1.00"], "dipole_D": 0.0, "symmetry_number": 2}, "TiH4": {"spin": "singlet", "reacting_bonds": ["Ti–H 1.69 Å, order 0.97"], "dipole_D": 0.0, "symmetry_number": 12}, "HCl": {"spin": "singlet", "reacting_bonds": ["H–Cl 1.28 Å, order 0.99"], "dipole_D": 1.26, "symmetry_number": 1}}, "reaction_enthalpy_at_298_K_kJ_mol": {"ωB97M-V": 197.3, "PW6B95-D3(BJ)": 206.1, "PBE0-D3(BJ)": 202.9, "r²SCAN-D4": 216.1, "CCSD(T)": 210.2, "range": "18.8 kJ/mol, 9% of their mean size", "signs": "agree"}, "of_which_zero_point_kJ_mol": 1.0, "reaction_entropy_at_298_K_J_mol_K": 8.8, "ωB97M-V_reaction_free_energy_at_1_bar_kJ_mol": {"100 °C": 194.1, "200 °C": 193.5, "300 °C": 193.0, "400 °C": 192.7}, "paths": [{"whole_spin": "singlet", "tries": 64, "path": "The lowest found. A lower one may exist.", "stages": [{"no_barrier": "On the potential the free products can fall together into the reactants' complex with no barrier. ωB97X-D3(BJ) single points at 20 places on that approach, from +0 to -228 kJ/mol over those molecules in their lowest spins, show none over 4 kJ/mol, though one between two of them wouldn't show, and that functional and basis tend to bind more than ωB97M-V does."}]}], "rates": {"no_saddle": "The methods enter only by the reaction's free energy, so their agreement says nothing of the rate's error.", "°C": [100, 200, 300, 400], "log10_rate_constant_cm3_per_molecule_and_s": {"ωB97M-V": [-36.5, -30.6, -26.8, -24.1], "PW6B95-D3(BJ)": [-37.7, -31.6, -27.6, -24.8], "PBE0-D3(BJ)": [-37.3, -31.2, -27.3, -24.6], "r²SCAN-D4": [-39.1, -32.7, -28.5, -25.6], "CCSD(T)": [-38.3, -32.1, -28.0, -25.1], "range": [2.6, 2.1, 1.7, 1.5]}, "ωB97M-V_log10_chance_per_collision": [-27.7, -21.9, -18.1, -15.5], "ωB97M-V_limited_at_300_°C_by": "the products' parting, so this is only a ceiling, and the need to line up can make the real rate far lower"}, "run_times": ["search over shapes, conformers and spins, with the learned potential OrbMol-v2, 4 runs (2 to 5 atoms): 10 to 16 s each on 4 vCPUs (AMD EPYC, Intel Xeon).", "ωB97X-D3(BJ) relaxations and vibrations, and single points in four functionals, in PySCF, 4 runs (2 to 5 atoms): 8 to 47 s each on 4 vCPUs (AMD EPYC, Intel Xeon).", "search for a reaction's path, with the learned potential OrbMol-v2 (7 atoms): 159 s on 16 vCPUs (AMD EPYC).", "ωB97X-D3(BJ) single points along a path, in PySCF (7 atoms): 54 s on 4 vCPUs (AMD EPYC).", "CCSD(T) in a triple-zeta basis, and MP2 in that and a quadruple-zeta one, in PySCF, 4 runs (2 to 5 atoms): 4 to 74 s each on 4 vCPUs (AMD EPYC)."]}